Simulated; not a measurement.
{"reaction": "Sn(NH2)2Cl2 + NH3 → Sn(NH2)3Cl + HCl", "what": "Protolysis in the gas: the NH2 of NH3 takes the place of Cl on Sn, and that leaves with its H.", "about": "One reaction of two uncharged molecules in the gas. The first is a precursor for atomic layer or chemical vapour deposition, a fragment of one or the product of its earlier exchanges, and the other a co-reactant, etchant, by-product or radical that it may meet. Such reactions run where doses overlap, and are only analogues of those on a surface. The reaction was listed by rule, so the same pair may react faster in another way, and its molecules may never have been made. Each is taken as a monomer, though some, such as BH3 and many of Al's, dimerise. Formulas show which atoms are joined, and no multiple bonds.", "method": {"program": "PySCF 2.15.1, in Gaussian basis sets with density fitting. Elements beyond Kr have scalar-relativistic core potentials, and lighter ones no relativity.", "search": "The learned potential OrbMol-v2 searched each molecule's shapes, conformers and spins. It sought the path from random guesses with the bonds half made, and by drawing the free molecules together, and followed each saddle down on both sides. Isomers of one complex are taken to interconvert freely.", "structures": "The lowest few forms of each molecule and the lowest path's saddles were relaxed in ωB97X-D3(BJ), in def2-TZVP with def2-SVP on C and H. So were that path's intermediates, and the reactants' complex and the deepest one where the potential binds them by over 34 kJ/mol, in one whole spin. That functional also gave the harmonic vibrations (by finite differences), the dipoles, the Mayer bond orders and the Hirshfeld charges, whose free atoms are spherical, spin-restricted Hartree–Fock ones.", "energies": "Single points on those structures in def2-TZVPD, with no counterpoise correction. ωB97M-V is the main method, and each molecule has the spin that is lowest in it. Open shells are unrestricted, and so is a singlet saddle, pair's complex or molecule with a partly filled d shell, where ωB97X-D3(BJ) finds that lower. Those states were tested for stability only in that functional, from which the others start. The d⁰ molecules of Cr, Ru and Os were tested too, unless a doubt says otherwise, but are taken as open shells only where all four functionals prefer that by 8 kJ/mol or more, since exact exchange favours it. Other singlet molecules are restricted and untested. r²SCAN has no exact exchange, and usually puts barriers too low. Spin–orbit coupling is left out, but for the levels of free O, OH and halogen atoms, which are from separate first-order PBE0 runs in our DFT code.", "CCSD(T)": "On restricted Hartree–Fock orbitals with a frozen core, in def2-TZVPP, plus MP2's change on going to def2-QZVPP. It isn't extrapolated to a complete basis. Transition metals' outer s and p shells, and the d shells of Ga to Br and In to I, are correlated in these valence bases with no counterpoise correction, which overbinds their saddles and complexes (by up to 26 kJ/mol, or 39%, in a few tests in MP2).", "thermal_terms": "Ideal gases at 1 bar, of rigid rotors with unscaled harmonic vibrations, each in one conformer. The entropy of modes under about 100 cm⁻¹ is damped by Grimme's formula. All the methods share these terms.", "rates": "Transition-state theory from the free reactants over each saddle, with Eckart's tunnelling. That is in series with their meeting, as hard spheres 5 Å across, and with the products' parting, by detailed balance with such a meeting (or for a single product, with its falling apart at kT/h). They're forward rates, in the limit of high pressure, with any complex in a steady state. An error of 10 kJ/mol changes one eightfold at 300 °C. The shared entropies' error can be tenfold too, and isn't in the spread."}, "known_errors": ["Against measurements on small molecules, ωB97M-V missed three of our five marks. Its reaction enthalpies are off by 7 kJ/mol on average (8%) in 27 cases with no transition metal, which passed, and by 20 (24%) in 14 with one, which missed. Its 16 rates of abstraction are off threefold on average, which passed. Its 12 other rates are off twentyfold, and their changes between like cases by 106%, which missed. The worst are its only two of transition metals: Ti(NMe2)4 with NH3 is ten million times too slow, for no known reason, and Fe(CO)4 with H2, which changes spin, 20,000 times too fast. Its 20 activation energies are off by 7 kJ/mol (42%), which missed. In that order CCSD(T), which lacks that Ti case, is off by 6%, 16%, elevenfold, eightfold and 21%. Four more cases have no calculated rate. Nearly all the rates are of silanes and germanes, and none is of Mo, W, Ru, Rh or Ir, nor of an exchange between centres, a silylation, an addition to an oxo or a transfer of O.", "In 47 random cases with a rate, most of them small, a separate search from other random starts gave one over ten times higher in 1 (2%), by 300,000 times, and over ten times lower in 2.", "DFT refines only the potential's lowest saddle for a stage, unless that fails. "], "molecules": {"Sn(NH2)2Cl2": {"spin": "singlet", "reacting_bonds": ["Sn–Cl 2.31 Å, order 0.98"], "charges_e": ["Sn +0.63"], "dipole_D": 1.84, "symmetry_number": 2}, "NH3": {"spin": "singlet", "reacting_bonds": ["H–N 1.01 Å, order 1.00"], "dipole_D": 1.7, "symmetry_number": 3}, "Sn(NH2)3Cl": {"spin": "singlet", "reacting_bonds": ["Sn–N 2.00 Å, order 1.05"], "charges_e": ["Sn +0.67"], "dipole_D": 0.44, "symmetry_number": 3}, "HCl": {"spin": "singlet", "reacting_bonds": ["H–Cl 1.28 Å, order 0.99"], "dipole_D": 1.26, "symmetry_number": 1}}, "reaction_enthalpy_at_298_K_kJ_mol": {"ωB97M-V": 80.7, "PW6B95-D3(BJ)": 85.1, "PBE0-D3(BJ)": 83.8, "r²SCAN-D4": 84.3, "CCSD(T)": 77.8, "range": "7.3 kJ/mol, 9% of their mean size", "signs": "agree"}, "of_which_zero_point_kJ_mol": -9.0, "reaction_entropy_at_298_K_J_mol_K": -3.4, "ωB97M-V_reaction_free_energy_at_1_bar_kJ_mol": {"100 °C": 82.1, "200 °C": 82.4, "300 °C": 82.5, "400 °C": 82.5}, "paths": [{"whole_spin": "singlet", "tries": 76, "path": "The lowest found. A lower one may exist.", "stages": [{"no_barrier": "On the potential the free products can fall together into the reactants' complex with no barrier. ωB97X-D3(BJ) single points at 20 places on that approach, from +0 to -159 kJ/mol over those molecules in their lowest spins, show none over 4 kJ/mol, though one between two of them wouldn't show, and that functional and basis tend to bind more than ωB97M-V does."}], "lowest_complexes_found": [{"what": "the reactants' complex", "enthalpy_over_the_free_reactants_at_298_K_kJ_mol": {"ωB97M-V": -48.7, "PW6B95-D3(BJ)": -42.6, "PBE0-D3(BJ)": -48.2, "r²SCAN-D4": -52.6, "range": "10.0 kJ/mol, 21% of their mean size", "signs": "agree"}, "entropy_at_298_K_J_mol_K": -158.7, "parting": ["Sn–Cl 2.42 Å, order 0.83", "H–N 1.02 Å, order 0.95"], "forming": ["Sn–N 2.22 Å, order 0.53", "H–Cl 2.80 Å, order 0.02"], "charge_on_the_first_reactants_atoms_e": -0.33}]}], "rates": {"no_saddle": "The methods enter only by the reaction's free energy, so their agreement says nothing of the rate's error.", "°C": [100, 200, 300, 400], "log10_rate_constant_cm3_per_molecule_and_s": {"ωB97M-V": [-20.9, -18.4, -16.8, -15.7], "PW6B95-D3(BJ)": [-21.5, -18.9, -17.2, -16.0], "PBE0-D3(BJ)": [-21.3, -18.8, -17.1, -15.9], "r²SCAN-D4": [-21.4, -18.8, -17.2, -16.0], "CCSD(T)": [-20.5, -18.1, -16.6, -15.4], "range": [1.0, 0.8, 0.6, 0.6]}, "ωB97M-V_log10_chance_per_collision": [-11.6, -9.2, -7.7, -6.5], "ωB97M-V_limited_at_300_°C_by": "the products' parting, so this is only a ceiling, and the need to line up can make the real rate far lower"}, "run_times": ["search over shapes, conformers and spins, with the learned potential OrbMol-v2, 4 runs (2 to 11 atoms): 10 to 53 s each on 4 vCPUs (AMD EPYC, Intel Xeon).", "ωB97X-D3(BJ) relaxations and vibrations, and single points in four functionals, in PySCF, 2 runs (9 to 11 atoms): 266 to 796 s each on 8 vCPUs (AMD EPYC).", "ωB97X-D3(BJ) relaxations and vibrations, and single points in four functionals, in PySCF, 2 runs (2 to 4 atoms): 8 to 16 s each on 4 vCPUs (AMD EPYC).", "search for a reaction's path, with the learned potential OrbMol-v2 (13 atoms): 445 s on 16 vCPUs (AMD EPYC).", "ωB97X-D3(BJ) single points along a path, in PySCF (13 atoms): 217 s on 8 vCPUs (AMD EPYC).", "ωB97X-D3(BJ) relaxation of a complex, its vibrations, and single points in four functionals, in PySCF (13 atoms): 952 s on 8 vCPUs (AMD EPYC).", "CCSD(T) in a triple-zeta basis, and MP2 in that and a quadruple-zeta one, in PySCF (9 atoms): 477 s on 8 vCPUs (AMD EPYC).", "CCSD(T) in a triple-zeta basis, and MP2 in that and a quadruple-zeta one, in PySCF, 2 runs (2 to 4 atoms): 4 to 8 s each on 4 vCPUs (AMD EPYC).", "CCSD(T) in a triple-zeta basis, and MP2 in that and a quadruple-zeta one, in PySCF (11 atoms): 570 s on 16 vCPUs (AMD EPYC)."]}